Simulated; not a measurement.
{"formula": "FrZn2F6", "space_group": "P-31m", "property": "plasma frequency and Fermi velocity", "method": {"name": "r²SCAN", "program": "The DFT code and BoltzTraP2 26.3.1", "known_error": "In our tests on 28 metals, its plasma frequencies missed the measured ones by 13% in the median and were mostly too high, most of all in the magnets Fe and FeSn, at 1.7 and 2.6 times the measured."}, "notes": ["BoltzTraP2 interpolated the bands from 408 irreducible k-points. The sums over the Fermi surface are at 300 K, without spin–orbit coupling. The plasma frequency is Drude's, unscreened. All electrons are taken to have one mean free path λ, which isn't calculated. Correlations that make electrons heavier are left out.", "These are the figures of the magnetic order that is given, and can change much with that order.", "The remaining notes are on the crystal's structure and ground state.", "Nearly all the compounds of Fr from which the hull is built are copies of like elements' compounds, so a missing competing phase is likelier than usual.", "Without a U, r²SCAN can turn an insulating oxide or halide with moments into a metal.", "r²SCAN can give a metal moments that are too large, or that the real one lacks, and can choose the wrong order."], "caution": "Some of these results are doubtful; see the notes after them.", "values": {"plasma_frequency_eV": 0.38, "rms_fermi_velocity_1e5_m_per_s": 0.46, "resistivity_times_mean_free_path_1e-16_ohm_m2": 185, "lowest_plasma_frequency_eV": 0.19, "highest_plasma_frequency_eV": 0.44, "resistivity_times_mean_free_path_along_best_axis_1e-16_ohm_m2": 136, "resistivity_times_mean_free_path_along_worst_axis_1e-16_ohm_m2": 672, "spin_polarisation_of_current_percent": -100}, "structure": {"cell": {"a": 5.318, "c": 6.684}, "sites": [["Fr", "1a", 0, 0, 0], ["Zn", "2d", "1/3", "2/3", 0.5], ["F", "6k", 0.3956, 0, 0.3329]], "relaxed_in": "r²SCAN", "starting_structure": "a guess, made by putting other elements into another crystal's structure, with its cell estimated from like compounds, by learned potentials and a fit to DFT's volumes"}, "ground_state": {"method": "r²SCAN", "program": "dft", "energy_above_hull_meV_per_atom": 21, "magnetic_order": "ferromagnetic", "kind_of_order_is_decided_in_this_method": false}, "notes_on_the_results": {"notes": ["The plasma frequency is 0.44 eV in the ab plane and 0.19 along c, with a root mean square of 0.38.", "The resistivity times λ is 136 × 10⁻¹⁶ Ω m² in the ab plane and 672 along c, with a harmonic mean of 185.", "The mean plasma frequency is 0.00 eV for the majority spin and 0.38 eV for the minority spin, which add in squares. In these sums the two spins have 0.00 and 0.47 states per eV and atom. With one relaxation time, the current's spin polarisation is 100%, in favour of the minority spin.", "A plasma frequency under 0.2 eV may be mostly the k-mesh's noise.", "The remaining notes are on the crystal's structure and ground state.", "The magnetic order is undecided, since the lowest states are too close to rank with confidence.", "The Zn ions lie on a symmetry axis and, by a rough count from the net moment, may have their d level partly filled. Uniform strains that split it led to no clearly lower state, but no run started from a Jahn–Teller distortion that alternates from ion to ion. So r²SCAN could have missed a gap that needs such a distortion, or an order of the orbitals or charges."]}, "run_times": {"this_property": ["r²SCAN single point with band energies, 5 runs (9 atoms, 648 k-points, spin-polarised): from 38 s to 84 s (both of those: bands at 320 k-points) on 16 vCPUs (Intel Xeon), summing to 4.6 min.", "BoltzTraP2, band interpolation and Boltzmann transport, 3 runs (9 atoms, 6 bands): from 3 s (69 irreducible k-points) to 3 s (408 irreducible k-points) on 4 vCPUs (AMD EPYC), summing to 9 s.", "Together these used 74 vCPU-minutes."]}}